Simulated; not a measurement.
{"series": "Pairs of Zr on a site of In with a defect on a site of In in bixbyite In2O3, at the charge +1", "what_changes": "the partner", "about": "These values are gathered from the members' own records, and the series may have further members that aren't given here. A pair of members is compared in the methods that have both. The methods disagree on it if two put it in opposite orders, each by more than any stated margin, and it's otherwise too close to tell if one is within that margin. Signs are counted likewise. A percentage is null where the mean size is within the margin. Agreement between methods doesn't show that they're right.", "quantities": [{"quantity": "the relaxation volume with the Fermi level tied to the conduction band's edge, in Å³", "methods_and_checks": ["Plane-wave PAW DFT, from supercells' stresses, with each method on its own lattice. Against measurements, and as a share of their mean size, HSE06 missed the volumes of 12 dopants in Si, Ge, GaAs and diamond by 20% on average, the pressure shifts of 16 levels in Si, Ge, GaAs and InP by 19%, and the traceless dipoles of 6 defects in Si and diamond by 26%, with every clear sign right. Most of those levels' shifts are largely the band's own. No other host was checked, and so no oxide or nitride."], "members": [{"member": "Mg on a site of In", "HSE06": 2.0, "DD-r²SCAN": 2.5, "HSEsol": 1.7}, {"member": "Zn on a site of In", "HSE06": 2.9, "DD-r²SCAN": 3.1, "HSEsol": 2.3}], "agreement": {"margin": 0.7, "all methods": {"on_each_member's_sign": {"agree": 2, "disagree": 0}, "on_each_pair's_order": {"agree": 0, "disagree": 0, "too_close_to_tell": 1}}, "DD-r²SCAN against HSE06": {"on_each_member's_sign": {"agree": 2, "disagree": 0}, "on_each_pair's_order": {"agree": 0, "disagree": 0, "too_close_to_tell": 1}, "mean_difference": 0.35, "mean_absolute_difference_as_percent_of_the_mean_size": 14.3, "mean_absolute_difference_in_changes_between_members_as_percent_of_their_mean_size": 33.3}, "HSEsol against HSE06": {"on_each_member's_sign": {"agree": 2, "disagree": 0}, "on_each_pair's_order": {"agree": 0, "disagree": 0, "too_close_to_tell": 1}, "mean_difference": -0.45, "mean_absolute_difference_as_percent_of_the_mean_size": 18.4, "mean_absolute_difference_in_changes_between_members_as_percent_of_their_mean_size": 33.3}}}]}